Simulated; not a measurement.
{"material": "Cmcm YGe(001) on Fm-3m Cs₂PtCl₆(100)", "family": "metals on semiconductors and insulators", "design": {"substrate": "Cs2PtCl6", "film": "YGe", "fit": 1}, "method": "One abrupt interface between two stoichiometric slabs in vacuum, at 0 K, with the film strained to the substrate. Indices are on the axes of each space group's standard setting. Each crystal was relaxed beforehand in r²SCAN+rVV10 in VASP. The learned potential PET-MAD ranked its faces and endings, and with D3 chose the arrangement, and but for magnetic metals and some other magnets set the film's thinning and inner displacements and each slab's far face, which DFT holds as they are. r²SCAN+rVV10 in our DFT code (PAW, 480 eV, dipole correction) relaxed up to 6 Å on each side of the interface, and the same atoms of each slab alone, for up to three pairs of endings. The values are those of the pair with the highest work of separation less the cost of its two cuts, which is the potential's less what the bare slabs gain in DFT. Band edges are those of the unstrained bulk crystals in HSE06, plus any spin–orbit shift from r²SCAN in VASP, lined up by the atoms' potentials in each slab's middle, and followed to the interface along any field there.", "check_against_measurements": {"summary": "The barriers were compared with published measurements on 249 pairs, whatever face was measured and with a pair's two barriers related by its measured gap, and were 0.45 eV off for electrons and 0.53 for holes (root mean square), with the largest misses on wide gaps. Their differences between two substrates under one metal beat predicting none, though for electrons only narrowly without the gaps of over 5 eV, but those between two metals on one substrate didn't: they were 0.44 eV off against 0.38, though 70% of those measured at 0.2 eV or more had the right sign. The works were compared with those of 62 pairs, mostly from liquid drops on ceramics or glass and then raised by 28% (the median by which the solid metals' calculated surface energies exceed their liquids' measured surface tensions), and were 0.76 J/m² too high on average, most of all on nitrides, SiC and diamond, and their differences were worse than predicting none (1.04 against 0.54 J/m²). The dipole is unchecked. Where two metals' barriers were calculated to differ by 0.65 eV or more, the measured difference was typically a third of that, so a ranking of metals is the calculation's, and may not hold in real contacts. The 25 electron barriers that were calculated at 0.6 eV or less, with 1.5 eV or more for holes, were 0.5 eV too low on average. About a fifth of the library was added after this comparison: most of its magnets, ordered alloys and semimetals, every crystal of over 24 atoms, and those with Pr, Nd or a noble gas. Eleven electron barriers with those metals, seven of them Cr's, were then 0.77 eV off, or 0.43 without Cr on BN, which was 2.2 eV too low. Three more were stopped unfinished.", "properties": {"electron barrier": {"bar": "missed, with an error in a change of substrate of 0.63 eV, against a bar of 0.40 and 1.31 for predicting no change", "least_change_taken_as_resolved": "0.65 eV"}, "hole barrier": {"bar": "missed, with an error in a change of substrate of 0.80 eV, against a bar of 0.40 and 1.71 for predicting no change", "least_change_taken_as_resolved": "0.8 eV"}}, "failed": {"a barrier's change between two metals on one substrate": "an error of 0.44 eV, against a bar of 0.40 and 0.38 for predicting no change", "work of separation": "an error in a change of 1.04 J/m², against a bar of 0.45 and 0.54 for predicting no change"}}, "known_limit": "Against measurements of liquid metals on crystals with a gap, this method's works of separation did worse than predicting no change. They are those of ideal, clean faces, and can be many times the measured ones, above all on diamond, SiC and nitrides. Our DFT code often warns that a k-mesh, which is shifted off Γ, lacks the crystal's symmetry. For 107 bulk crystals with that warning, the HSE06 gaps were within 0.1 eV of VASP's. Its effect on the slabs is untested.", "warnings": ["Nothing tests how far the two crystals would react in time, or whether this interface could be grown. Other faces, endings or oxygen contents can give very different values."], "caution": "Some of these results are doubtful; see the notes after them.", "substrate": {"formula": "Cs2PtCl6", "space_group": "Fm-3m", "lattice_lengths_A": [10.153, 10.153, 10.153], "face": "(100)", "cells_in_the_ending": 1, "outer_planes_before_relaxing": "CsCl, PtCl₄ at 2.5 Å (the cut goes through a plane of Cs₂Cl₂, and leaves it partly filled, with CsCl)", "on_the_relaxed_bare_face": "each element's outermost atom lies at a depth of 0.0 Å for Cl, 0.1 Å for Cs and 2.3 Å for Pt", "hse06_gap_eV": 3.15, "r2scan_rvv10_gap_without_spin_orbit_coupling_eV": 2.18, "spin_orbit_coupling_included": true, "bare_ionisation_energy_eV": 6.24, "bare_electron_affinity_eV": 3.09}, "film": {"formula": "YGe", "space_group": "Cmcm", "lattice_lengths_A": [4.276, 10.685, 3.942], "face": "(001)", "cells_in_the_ending": 1, "outer_planes_before_relaxing": "YGe, YGe at 2.0 Å", "on_the_relaxed_bare_face": "each element's outermost atom lies at a depth of 0.0 Å for Ge and 0.1 Å for Y", "note": "The lattice lengths are the unstrained crystal's, and the bare levels the strained film's.", "bare_work_function_eV": 3.18}, "fit": "7 cells of YGe(001) on 3 of Cs₂PtCl₆(100), with [010] along [001], in 154.6 Å² and 192 atoms; the film is strained by +1.8% and −5.0% in the plane and +0.8% along its normal", "values": {"electron_barrier_eV": 1.18, "hole_barrier_eV": 1.97, "work_of_separation_J_per_m2": 0.44, "shortest_distance_across_A": 2.53, "interface_dipole_eV": -1.09}, "standard_errors": {}, "definitions": {"electron_barrier_eV": "The substrate's conduction edge less the Fermi level.", "hole_barrier_eV": "The Fermi level less the substrate's valence edge.", "work_of_separation_J_per_m2": "The energy to part the interface into two relaxed slabs, with the film still strained.", "shortest_distance_across_A": "The shortest distance between an atom of the substrate and one of the film.", "interface_dipole_eV": "How far joining raises the film's levels against the substrate's, from where a common vacuum level puts them."}, "search": ["the learned potential PET-MAD, with D3's dispersion, relaxed 32 placings, and has a work of separation of 0.53 J/m² for this one", "Cs₂PtCl₆ ends, before relaxing and in one cell of its face, in CsCl, PtCl₄ at 2.5 Å (the cut goes through a plane of Cs₂Cl₂, and leaves it partly filled, with CsCl)", "YGe ends, before relaxing and in one cell of its face, in YGe, YGe at 2.0 Å"], "other_endings": [], "bonding": "shortest distance across 2.53 Å (Y–Cl, the film's atom first); contacts within 1.17 times their covalent radii and 0.7 Å of both atoms' shortest: Y–Cl 2.6 per nm² at 2.53–2.73 Å, Ge–Cs 2.6 per nm² at 3.57–4.22 Å, Y–Cs 0.6 per nm² at 4.08 Å", "structure": {"cell_A": [[7.179, 7.179, 0.0], [-14.358, 7.179, 0.0], [0.0, 0.0, 46.08]], "symbols": "Cs Cl Pt Cl Cl Cl Cl Cl Cs Cs Cl Pt Cl Cl Cl Cl Cl Cs Cs Cl Pt Cl Cl Cl Cl Cl Cs Cs Cl Pt Cl Cl Cl Cl Cl Cs Cs Cl Pt Cl Cl Cl Cl Cl Cs Cs Cl Pt Cl Cl Cl Cl Cl Cs Cs Cl Pt Cl Cl Cl Cl Cl Cs Cs Cl Pt Cl Cl Cl Cl Cl Cs Cs Cl Pt Cl Cl Cl Cl Cl Cs Cs Cl Pt Cl Cl Cl Cl Cl Cs Cs Cl Pt Cl Cl Cl Cl Cl Cs Cs Cl Pt Cl Cl Cl Cl Cl Cs Y Ge Y Ge Y Ge Y Ge Y Ge Y Ge Y Ge Y Ge Y Ge Y Ge Y Ge Y Ge Y Ge Y Ge Y Ge Y Ge Y Ge Y Ge Y Ge Y Ge Y Ge Y Ge Y Ge Y Ge Y Ge Y Ge Y Ge Y Ge Y Ge Y Ge Y Ge Y Ge Y Ge Y Ge Y Ge Y Ge Y Ge Y Ge Y Ge Y Ge Y Ge Y Ge", "substrate_atoms": 108, "positions_from_the_learned_potential_A": [[-3.6, 7.18, 6.65], [-3.59, 10.76, 6.53], [-3.59, 10.76, 8.89], [-5.25, 12.41, 8.9], [-1.93, 9.12, 8.9], [-5.25, 9.11, 8.9], [-9.11, 5.24, 8.89], [-3.59, 10.77, 11.22], [-7.18, 10.77, 11.44], [-3.59, 7.17, 11.5], [-7.18, 7.18, 11.7], [-7.18, 7.18, 14.04], [-1.65, 8.83, 14.04], [-5.53, 12.7, 14.04], [-8.83, 5.53, 14.04], [-5.53, 8.83, 14.04], [-7.18, 7.18, 16.37], [-3.59, 7.18, 16.57], [-7.18, 10.77, 16.57], [-3.59, 10.77, 16.77], [-3.59, 10.77, 19.11], [-5.24, 12.42, 19.11], [-1.94, 9.12, 19.11], [-5.24, 9.12, 19.11], [-9.12, 5.24, 19.11], [-3.59, 10.77, 21.47], [-7.19, 10.75, 21.6], [-3.57, 7.22, 21.66], [-7.17, 7.2, 22.06], [-7.21, 7.17, 24.36], [-1.59, 8.84, 24.41], [-5.58, 12.72, 24.4], [-8.78, 5.42, 24.29], [-5.63, 8.9, 24.41], [6.81, 7.27, 26.75], [-7.54, 10.87, 26.27], [-10.77, 7.18, 6.65], [-10.77, 10.76, 6.53], [-10.77, 10.76, 8.89], [1.93, 5.23, 8.9], [-9.11, 9.12, 8.9], [1.93, 1.93, 8.9], [-9.11, 12.42, 8.89], [-10.77, 10.77, 11.22], [0.0, 3.59, 11.44], [-10.77, 7.17, 11.5], [-7.18, 14.36, 11.7], [0.0, 0.0, 14.04], [-8.83, 8.83, 14.04], [1.65, 5.53, 14.04], [5.53, 5.53, 14.04], [1.65, 1.65, 14.04], [0.0, 0.0, 16.37], [-10.77, 7.18, 16.57], [0.0, 3.59, 16.57], [3.59, 3.59, 16.77], [3.59, 3.59, 19.11], [1.94, 5.24, 19.11], [-9.12, 9.12, 19.11], [1.94, 1.94, 19.11], [5.24, 5.24, 19.11], [-10.77, 10.76, 21.46], [0.01, 3.63, 21.55], [-10.75, 7.14, 21.66], [-7.11, 14.31, 21.91], [7.11, 7.19, 24.2], [-9.01, 8.68, 24.36], [1.68, 5.52, 24.23], [5.38, 5.6, 24.1], [-12.69, 8.76, 24.25], [-0.07, 6.91, 27.46], [-0.13, 3.57, 26.06], [3.58, 7.18, 6.65], [-3.59, 3.58, 6.53], [-3.59, 3.59, 8.89], [-5.25, 5.23, 8.9], [-1.93, 1.94, 8.9], [1.93, 9.11, 8.9], [-1.93, 5.24, 8.89], [-3.59, 3.59, 11.22], [0.0, 10.77, 11.44], [3.59, 7.17, 11.5], [-0.0, 7.18, 11.7], [0.0, 7.18, 14.04], [-1.65, 1.65, 14.04], [-5.53, 5.53, 14.04], [-1.65, 5.53, 14.04], [1.65, 8.83, 14.04], [0.0, 7.18, 16.37], [3.59, 7.18, 16.57], [0.0, 10.77, 16.57], [-3.59, 3.59, 16.77], [-3.59, 3.59, 19.11], [-5.24, 5.24, 19.11], [-1.94, 1.94, 19.11], [1.94, 9.12, 19.11], [-1.94, 5.24, 19.11], [-3.59, 3.6, 21.46], [0.03, 10.75, 21.61], [3.54, 7.17, 21.57], [-0.01, 7.22, 21.8], [0.03, 7.18, 24.2], [-1.73, 1.65, 24.01], [-5.4, 5.67, 24.34], [-1.72, 5.63, 24.2], [1.79, 8.71, 24.29], [-7.35, 7.12, 26.88], [-6.88, 3.55, 26.29], [-9.55, 6.61, 39.5], [-7.41, 8.76, 39.55], [-9.45, 9.79, 37.5], [-11.46, 7.78, 37.53], [-9.54, 6.62, 35.5], [-7.54, 8.63, 35.49], [-9.48, 9.77, 33.52], [-11.47, 7.76, 33.53], [-9.53, 6.59, 31.5], [-7.54, 8.62, 31.49], [-9.44, 9.77, 29.52], [-11.54, 7.67, 29.51], [-4.42, 8.66, 39.5], [-2.28, 10.81, 39.55], [-4.32, 11.84, 37.5], [-6.33, 9.83, 37.53], [-4.41, 8.68, 35.5], [-2.41, 10.68, 35.49], [-4.35, 11.82, 33.52], [-6.35, 9.82, 33.54], [-4.41, 8.66, 31.51], [-2.39, 10.65, 31.49], [-4.28, 11.87, 29.48], [-6.41, 9.8, 29.58], [-6.48, 3.53, 39.5], [-4.33, 5.69, 39.55], [-6.37, 6.71, 37.5], [-8.38, 4.7, 37.53], [-6.46, 3.55, 35.5], [-4.46, 5.55, 35.49], [-6.4, 6.7, 33.54], [-8.4, 4.69, 33.53], [-6.49, 3.56, 31.5], [-4.48, 5.58, 31.51], [-6.38, 6.83, 29.27], [-8.52, 4.51, 29.47], [-1.35, 5.58, 39.5], [0.8, 7.74, 39.55], [-1.25, 8.76, 37.5], [-3.25, 6.76, 37.53], [-1.33, 5.6, 35.5], [0.67, 7.6, 35.49], [-1.26, 8.74, 33.53], [-3.27, 6.74, 33.54], [-1.34, 5.6, 31.55], [0.66, 7.6, 31.47], [-1.13, 8.6, 29.32], [-3.4, 6.63, 29.51], [3.78, 7.64, 39.5], [-1.26, 2.61, 39.55], [-3.3, 3.64, 37.5], [1.88, 8.81, 37.53], [3.8, 7.65, 35.5], [-1.38, 2.47, 35.49], [-3.32, 3.61, 33.53], [1.86, 8.79, 33.55], [3.81, 7.61, 31.49], [-1.37, 2.46, 31.53], [-3.24, 3.69, 29.55], [1.89, 8.84, 29.64], [1.73, 2.51, 39.5], [3.87, 4.66, 39.55], [1.83, 5.69, 37.5], [-0.18, 3.68, 37.53], [1.74, 2.52, 35.5], [3.74, 4.52, 35.49], [1.81, 5.67, 33.53], [-0.19, 3.66, 33.54], [1.73, 2.51, 31.5], [3.71, 4.54, 31.47], [1.71, 5.88, 29.28], [-0.28, 3.57, 29.58], [-7.5, 11.74, 39.5], [-12.54, 6.71, 39.55], [-0.22, 0.56, 37.5], [4.95, 5.73, 37.53], [-7.49, 11.75, 35.5], [-12.67, 6.58, 35.49], [-0.23, 0.53, 33.54], [4.94, 5.71, 33.53], [-7.53, 11.77, 31.5], [-12.67, 6.58, 31.47], [-0.17, 0.57, 29.29], [4.75, 5.56, 29.43]], "relaxed_positions_A": [[-3.6, 7.18, 6.65], [-3.59, 10.76, 6.53], [-3.59, 10.76, 8.89], [-5.25, 12.41, 8.9], [-1.93, 9.12, 8.9], [-5.25, 9.11, 8.9], [-9.11, 5.24, 8.89], [-3.59, 10.77, 11.22], [-7.18, 10.77, 11.44], [-3.59, 7.17, 11.5], [-7.18, 7.18, 11.7], [-7.18, 7.18, 14.04], [-1.65, 8.83, 14.04], [-5.53, 12.7, 14.04], [-8.83, 5.53, 14.04], [-5.53, 8.83, 14.04], [-7.18, 7.18, 16.37], [-3.59, 7.18, 16.57], [-7.18, 10.77, 16.57], [-3.59, 10.77, 16.77], [-3.59, 10.77, 19.11], [-5.24, 12.42, 19.11], [-1.94, 9.12, 19.11], [-5.24, 9.12, 19.11], [-9.12, 5.24, 19.11], [-3.59, 10.77, 21.45], [-7.18, 10.76, 21.62], [-3.53, 7.21, 21.68], [-7.15, 7.19, 21.94], [-7.19, 7.15, 24.28], [-1.61, 8.82, 24.32], [-5.58, 12.72, 24.24], [-8.78, 5.44, 24.23], [-5.6, 8.86, 24.36], [6.75, 7.24, 26.89], [-7.47, 10.92, 26.22], [-10.77, 7.18, 6.65], [-10.77, 10.76, 6.53], [-10.77, 10.76, 8.89], [1.93, 5.23, 8.9], [-9.11, 9.12, 8.9], [1.93, 1.93, 8.9], [-9.11, 12.42, 8.89], [-10.77, 10.77, 11.22], [0.0, 3.59, 11.44], [-10.77, 7.17, 11.5], [-7.18, 14.36, 11.7], [0.0, 0.0, 14.04], [-8.83, 8.83, 14.04], [1.65, 5.53, 14.04], [5.53, 5.53, 14.04], [1.65, 1.65, 14.04], [0.0, 0.0, 16.37], [-10.77, 7.18, 16.57], [0.0, 3.59, 16.57], [3.59, 3.59, 16.77], [3.59, 3.59, 19.11], [1.94, 5.24, 19.11], [-9.12, 9.12, 19.11], [1.94, 1.94, 19.11], [5.24, 5.24, 19.11], [-10.77, 10.76, 21.45], [0.0, 3.65, 21.58], [-10.76, 7.15, 21.65], [-7.13, 14.32, 21.63], [7.13, 7.18, 24.02], [-8.95, 8.7, 24.29], [1.68, 5.52, 24.17], [5.42, 5.59, 24.02], [-12.7, 8.77, 24.11], [-0.15, 6.84, 27.57], [-0.07, 3.54, 26.04], [3.58, 7.18, 6.65], [-3.59, 3.58, 6.53], [-3.59, 3.59, 8.89], [-5.25, 5.23, 8.9], [-1.93, 1.94, 8.9], [1.93, 9.11, 8.9], [-1.93, 5.24, 8.89], [-3.59, 3.59, 11.22], [0.0, 10.77, 11.44], [3.59, 7.17, 11.5], [-0.0, 7.18, 11.7], [0.0, 7.18, 14.04], [-1.65, 1.65, 14.04], [-5.53, 5.53, 14.04], [-1.65, 5.53, 14.04], [1.65, 8.83, 14.04], [0.0, 7.18, 16.37], [3.59, 7.18, 16.57], [0.0, 10.77, 16.57], [-3.59, 3.59, 16.77], [-3.59, 3.59, 19.11], [-5.24, 5.24, 19.11], [-1.94, 1.94, 19.11], [1.94, 9.12, 19.11], [-1.94, 5.24, 19.11], [-3.59, 3.6, 21.45], [0.03, 10.7, 21.65], [3.51, 7.18, 21.58], [-0.01, 7.21, 21.58], [0.03, 7.16, 24.12], [-1.7, 1.65, 23.95], [-5.43, 5.62, 24.28], [-1.69, 5.59, 24.17], [1.75, 8.73, 24.21], [-7.33, 7.06, 26.87], [-6.93, 3.51, 26.26], [-9.6, 6.57, 39.56], [-7.46, 8.72, 39.61], [-9.5, 9.75, 37.57], [-11.51, 7.74, 37.59], [-9.59, 6.58, 35.56], [-7.59, 8.58, 35.55], [-9.49, 9.77, 33.57], [-11.47, 7.77, 33.58], [-9.53, 6.6, 31.58], [-7.52, 8.64, 31.54], [-9.45, 9.77, 29.59], [-11.55, 7.65, 29.55], [-4.48, 8.62, 39.56], [-2.33, 10.77, 39.61], [-4.38, 11.8, 37.57], [-6.38, 9.79, 37.59], [-4.46, 8.63, 35.56], [-2.46, 10.64, 35.55], [-4.35, 11.81, 33.57], [-6.34, 9.83, 33.59], [-4.42, 8.67, 31.57], [-2.38, 10.67, 31.54], [-4.28, 11.87, 29.53], [-6.44, 9.79, 29.6], [-6.53, 3.49, 39.56], [-4.38, 5.64, 39.61], [-6.43, 6.67, 37.57], [-8.43, 4.66, 37.59], [-6.51, 3.51, 35.56], [-4.51, 5.51, 35.55], [-6.4, 6.69, 33.59], [-8.39, 4.7, 33.59], [-6.48, 3.58, 31.57], [-4.46, 5.6, 31.56], [-6.39, 6.84, 29.29], [-8.52, 4.51, 29.52], [-1.4, 5.54, 39.56], [0.74, 7.7, 39.61], [-1.3, 8.72, 37.57], [-3.3, 6.71, 37.59], [-1.38, 5.56, 35.56], [0.62, 7.56, 35.55], [-1.28, 8.74, 33.58], [-3.27, 6.75, 33.58], [-1.34, 5.61, 31.6], [0.69, 7.64, 31.54], [-1.12, 8.61, 29.39], [-3.42, 6.62, 29.54], [3.73, 7.59, 39.56], [-1.31, 2.57, 39.61], [-3.35, 3.59, 37.57], [1.82, 8.76, 37.59], [3.74, 7.61, 35.56], [-1.44, 2.43, 35.55], [-3.33, 3.62, 33.59], [1.87, 8.81, 33.61], [3.81, 7.63, 31.58], [-1.36, 2.49, 31.58], [-3.24, 3.69, 29.57], [1.88, 8.85, 29.68], [1.68, 2.46, 39.56], [3.82, 4.62, 39.61], [1.78, 5.65, 37.57], [-0.23, 3.64, 37.59], [1.69, 2.48, 35.56], [3.69, 4.48, 35.55], [1.8, 5.66, 33.58], [-0.18, 3.67, 33.59], [1.73, 2.52, 31.56], [3.72, 4.56, 31.55], [1.72, 5.91, 29.32], [-0.29, 3.57, 29.61], [-7.55, 11.7, 39.56], [-12.59, 6.67, 39.61], [-0.27, 0.52, 37.57], [4.9, 5.69, 37.59], [-7.54, 11.71, 35.56], [-12.72, 6.53, 35.55], [-0.25, 0.53, 33.59], [4.94, 5.72, 33.58], [-7.52, 11.78, 31.57], [-12.65, 6.6, 31.54], [-0.18, 0.57, 29.36], [4.74, 5.56, 29.49]], "largest_force_eV_per_A": 0.059}, "notes_on_the_results": {"warnings": ["Cs₂PtCl₆'s bare levels, and so the dipole, are those of its partly filled plane, and may be far from a real surface's. So may the line-up, where the crystals hardly bond.", "The crystals have begun to react or mix, and the values include that. These atoms have lost at least half of their shortest bonds to their own crystal, and are bonded to the other: 1 Cl of Cs₂PtCl₆ (from Pt to Y)."]}, "run_times": ["structure search with the learned potential PET-MAD and D3 (192 atoms): 407 s on 16 vCPUs (AMD EPYC).", "r²SCAN+rVV10 potentials and edges of a bulk crystal in our DFT code (9 atoms): 8 s on 16 vCPUs (AMD EPYC).", "HSE06 band edges of a bulk crystal in our DFT code (9 atoms): 10 s on 16 vCPUs (AMD EPYC).", "r²SCAN+rVV10 relaxation of a slab in our DFT code, 3 runs (84 to 192 atoms): 58 to 1,334 s each on 16 vCPUs (AMD EPYC).", "r²SCAN+rVV10 single point of a slab in our DFT code (192 atoms): 259 s on 60 vCPUs (Intel Xeon).", "r²SCAN+rVV10 single point of a slab in our DFT code, 2 runs (84 to 108 atoms): 56 to 124 s each on 16 vCPUs (AMD EPYC, Intel Xeon)."]}